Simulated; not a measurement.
{"formula": "Ba8CaB6N12", "space_group": "Pm-3m", "property": "surface energy and band edges", "of": {"face": "(2 2 1)", "terminations": ["2 N (out of 3 N), with Ba at 0.14 Å, Ba (out of BaN3) at 0.38 Å, 2 B (out of 3 B) at 0.89 Å, BaN2 (out of BaN3) at 1.34 Å and 2 Ba at 1.52 Å beneath it as cut", "N (out of BaN3), with B (out of 3 B) at 0.45 Å, 3 N (out of BaN3) at 0.88 Å, 2 Ba at 1.08 Å, N (out of 3 N) at 1.32 Å and CaB3 at 1.77 Å beneath it as cut"]}, "method": {"name": "r²SCAN on a slab", "program": "dft"}, "notes": ["The cut isn't flat, but goes round some atoms.", "The cut breaks 16.0 Ba–N (2.77 to 2.97 Å) and 2.7 Ca–N (2.60 Å) bonds per nm², for the two new faces together.", "The slab's two sides differ, so its energy and stress are their means, and any pair of numbers is in the order of the terminations.", "The slab is bare and stoichiometric. A learned potential (PET-OMat) chose its cut.", "The remaining notes are on the crystal's structure and ground state.", "The gap in r²SCAN is typically 20 to 30% too narrow, by our tests."], "caution": "Some of these results are doubtful; see the notes after them.", "structure": {"cell": {"a": 7.914}, "sites": [["Ba", "8g", 0.2613, 0.2613, 0.2613], ["Ca", "1a", 0, 0, 0], ["B", "3c", 0, 0.5, 0.5], ["B", "3d", 0.5, 0, 0], ["N", "6e", 0.3286, 0, 0], ["N", "6f", 0.1691, 0.5, 0.5]], "relaxed_in": "r²SCAN", "starting_structure": "a guess, made by putting other elements into another crystal's structure, and relaxing or resizing it with learned potentials", "slab": {"atoms": 162, "thickness_A": 15.8, "surface_cell": {"a": 11.19, "b": 17.7, "gamma": 71.6}}}, "values": {"mean_surface_energy_J_per_m2": null, "ionisation_energy_eV": null, "electron_affinity_eV": null}, "ground_state": {"method": "r²SCAN", "program": "dft", "energy_above_hull_meV_per_atom": 3, "magnetic_order": "none"}, "notes_on_the_results": {"notes": ["Those differ slightly, which adds to the error of any difference between the runs, and can by itself fail a check.", "As cut, the slab has an electric field inside, from a polar cut or from charge that passes between its sides, and it wasn't relaxed. Another termination of this face needn't have one. Such a field tilts a slab's levels, and makes its energy depend on its thickness. So its figures are unreliable, and none is given as a value."], "on_the_method": {"known_error": "None applies, since it gives no value."}}, "run_times": {"this_property": ["The learned potential PET-OMat, first guess at the structure, which DFT may not use (27 atoms): 10 s on 4 vCPUs (AMD EPYC).", "The learned potential PET-OMat, screening and relaxations of candidate slabs, 7 runs: from 1.9 min (at most 128 atoms, 1 face) to 11 min (at most 128 atoms, 6 faces) on 16 vCPUs, summing to 33 min.", "r²SCAN single point, 22 runs: from 22 s (27 atoms, 441 k-points) to 15 min (162 atoms, 25 k-points, cell with vacuum) on 16 vCPUs (Intel Xeon), summing to 1.7 h.", "r²SCAN single point, 6 runs (27 atoms): from 18 s (24 k-points) to 32 s (32 k-points) on 4 vCPUs (Intel Xeon), summing to 2.6 min.", "r²SCAN single point, 2 runs (81 atoms, cell with vacuum): 2.2 min (9 k-points) and 8.4 min (49 k-points) on 16 vCPUs (Intel Xeon).", "r²SCAN single point with band energies (27 atoms, 3×3×3 k-mesh, bands at 1 k-point): 17 s on 4 vCPUs (Intel Xeon).", "HSE06 single point (27 atoms, 3×3×3 k-mesh): 13 s on 16 vCPUs (Intel Xeon).", "Together these used 39 vCPU-hours.", "These runs were for 9 cuts of its faces together."]}}